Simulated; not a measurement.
{"property": "wetting of a surface by a metal: the energies of its first pseudomorphic layers", "metal": "Ru", "substrate": "Ti(0001)", "series": ["Whole layers on Ti(0001), by the metal", "Whole layers of Ru, by the substrate"], "slab": "The slab was cut from the bulk crystal, and its lowest 2 atoms are held. Its cell has 8 atoms.", "method": "Plane-wave PAW DFT in our DFT code, with a dipole correction, a 16×16 k-mesh and 0.15 eV of Gaussian smearing, from which the energies are extrapolated to none. r²SCAN+rVV10 (cutoff 450 eV) chose the structures. PBEsol (420 eV), rev-vdW-DF2 (420 eV) and RPBE (420 eV) relaxed those again wherever they give a value, with no wider search. Each of these has its own lattice constant, with r²SCAN+rVV10's c/a. r²SCAN+rVV10 in VASP (600 eV) gives single points on r²SCAN+rVV10's structures, for which two starts of the spins were tried. In our DFT code each final energy had a search for lower electronic states with collinear spins, which doesn't try every magnetic order. There is no spin–orbit, zero-point or thermal term, and no vibrations were calculated. The free atom is in each method's lowest state, which needn't be the real atom's.", "search": "Each layer has one atom in the face's smallest cell. It was relaxed from each deep hollow of the best stack so far. Each method then relaxed the best again from a shifted start with no symmetry, while the other places may be saddles. The buried layer began as the first, with its atom and the substrate's top one swapped. The face's smallest cell allows nothing with a longer period, such as a slightly denser or looser layer, a dislocation, a ripple, or an alloy or antiferromagnetic order within a layer, any of which could lie lower. The clean face is unreconstructed too, which favours wetting where the real one reconstructs.", "definitions": "A layer's energy is the best stack's with it less the best without it, for each atom, over the unstrained bulk metal. If the first is negative, a whole layer is lower than large islands on this bare surface, so the metal wets it in equilibrium. If it's positive, this pseudomorphic layer alone doesn't wet.", "known_errors": "This method missed our own mark against measurements. In r²SCAN+rVV10 the first layer's sign gave the observed growth in 29 of 35 pairs, and wrongly said 'wets' in 1 and 'does not wet' in 5, while guessing that metals alone are wetted gets 29. Most of the latter misses are cobalt's. Real growth needn't be in equilibrium, and no nitride or carbide was among those pairs. On twelve of their own faces, metals' layers, which should be zero, were within 0.04 eV of it (about 1% of their cohesive energies). The smallest cell can hold a layer that isn't stable. Growing a stack layer by layer can miss a lower one. ", "doubts": ["Some of these results are doubtful; see the notes after them."], "layers'_energies_over_the_bulk_metal_eV": {"layer 1": {"r²SCAN+rVV10": -0.35, "PBEsol": -0.33, "rev-vdW-DF2": -0.37, "RPBE": -0.45}, "layer 2": {"r²SCAN+rVV10": 1.07, "PBEsol": 0.95, "rev-vdW-DF2": 0.91, "RPBE": 0.96}, "layer 3": {"r²SCAN+rVV10": 0.22, "PBEsol": 0.18, "rev-vdW-DF2": 0.16, "RPBE": 0.19}}, "agreement_on_the_sign": {"layer 1": "all 4 methods agree", "layer 2": "all 4 methods agree", "layer 3": "all 4 methods agree"}, "first_layer's_change_of_the_surface_energy_J_per_m2": {"r²SCAN+rVV10": -0.75, "PBEsol": -0.73, "rev-vdW-DF2": -0.81, "RPBE": -0.95}, "first_layer's_binding_against_free_atoms_eV": {"r²SCAN+rVV10": 7.02, "PBEsol": 8.1, "rev-vdW-DF2": 7.53, "RPBE": 6.43, "r²SCAN+rVV10 in VASP": 7.03}, "first_layer_buried_under_the_substrate's_top_layer_over_lying_on_it_eV": {"r²SCAN+rVV10": -0.22, "PBEsol": -0.22, "rev-vdW-DF2": -0.2, "RPBE": -0.09, "r²SCAN+rVV10 in VASP": -0.22}, "free_atom's_unpaired_electrons": {"r²SCAN+rVV10": 4.0, "PBEsol": 4.0, "rev-vdW-DF2": 4.0, "RPBE": 4.0, "r²SCAN+rVV10 in VASP": 4.0}, "bulk_metal_cohesive_energy_eV": {"r²SCAN+rVV10": 6.67, "PBEsol": 7.77, "rev-vdW-DF2": 7.16, "RPBE": 5.98}, "in_r²SCAN+rVV10": {"surface_cell_ang": [[2.928, 0.0], [1.464, 2.536]], "bulk_metal": "hcp, with a = 2.697 Å and c = 4.253 Å", "principal_strains_of_the_layers_percent": {"against its own hcp (0001)": [8.6, 8.6]}, "clean_slab": {"work_function_eV": 4.09}, "with 1 layer": {"neighbours_beneath_from_the_first_layer_up": ["2 Ti at 2.30 Å"], "top_layer's_other_places_over_this_one_eV": {"3 Ti at 2.40 Å, and straight above Ti at a depth of 4.18 Å": 0.1}, "Hirshfeld_moments_from_the_first_layer_up_muB": [0.0], "top_layer's_d_band_centre_within_-10_to_8_eV_of_the_Fermi_level_eV": -1.25, "work_function_eV": 4.48, "atoms_ang": ["Ti 0.000 0.000 2.000", "Ti 2.928 1.690 4.313", "Ti -0.001 -0.001 6.685", "Ti 2.924 1.691 8.986", "Ti -0.006 0.000 11.299", "Ti 2.911 1.696 13.635", "Ti -0.020 0.007 15.892", "Ti 3.262 1.492 18.355", "Ru 6.836 2.810 20.131"]}, "with 2 layers": {"neighbours_beneath_from_the_first_layer_up": ["2 Ti at 2.50 Å", "1 Ru at 2.55 Å and 2 Ru at 2.58 Å"], "top_layer's_other_places_over_this_one_eV": {"1 Ru at 2.55 Å and 2 Ru at 2.58 Å": 0.02, "3 Ru at 2.56 Å, and straight above Ti at a depth of 3.97 Å": 0.07, "2 Ru at 2.54 Å and 1 Ru at 2.63 Å": 0.22}, "Hirshfeld_moments_from_the_first_layer_up_muB": [0.0, 0.0], "top_layer's_d_band_centre_within_-10_to_8_eV_of_the_Fermi_level_eV": -1.25, "work_function_eV": 4.88, "atoms_ang": ["Ti 0.000 0.000 2.000", "Ti 2.928 1.690 4.313", "Ti -0.001 0.002 6.683", "Ti 2.925 1.694 8.985", "Ti -0.002 0.003 11.302", "Ti 2.919 1.698 13.614", "Ti -0.018 0.012 15.924", "Ti 3.018 1.640 18.260", "Ru 6.468 3.029 20.276", "Ru 7.957 3.860 22.214"]}, "with 3 layers": {"neighbours_beneath_from_the_first_layer_up": ["2 Ti at 2.47 Å", "1 Ru at 2.67 Å and 2 Ru at 2.69 Å", "1 Ru at 2.53 Å and 2 Ru at 2.54 Å, and straight above Ru at a depth of 3.98 Å"], "top_layer's_other_places_over_this_one_eV": {"2 Ru at 2.54 Å and 1 Ru at 2.57 Å": 0.25}, "Hirshfeld_moments_from_the_first_layer_up_muB": [0.0, 0.0, 0.0], "top_layer's_d_band_centre_within_-10_to_8_eV_of_the_Fermi_level_eV": -1.48, "work_function_eV": 4.69, "atoms_ang": ["Ti 0.000 0.000 2.000", "Ti 2.928 1.690 4.313", "Ti 0.002 -0.002 6.683", "Ti 2.932 1.687 8.984", "Ti 0.007 -0.005 11.303", "Ti 2.932 1.687 13.614", "Ti 0.001 -0.001 15.926", "Ti 2.995 1.652 18.270", "Ru 6.588 2.958 20.256", "Ru 8.077 3.789 22.339", "Ru 10.996 5.485 24.232"]}, "with the buried layer": {"top_atoms_ang": ["Ti 2.932 1.676 13.638", "Ti 0.005 -0.080 15.933", "Ru 2.933 2.528 18.016", "Ti 4.397 2.579 19.926"]}}, "notes_on_the_results": {"doubts": ["The clean slab is magnetic in r²SCAN+rVV10, PBEsol, rev-vdW-DF2 and RPBE, which may be an artefact, and the energies there include whatever of that magnetism the metal quenches.", "Under the stack of 1 an atom of the substrate moved by 0.4 Å in r²SCAN+rVV10, 0.5 Å in PBEsol, 0.5 Å in rev-vdW-DF2 and 0.4 Å in RPBE, so the energy there includes a change of the substrate itself."]}, "run_times": ["r²SCAN+rVV10 relaxation of a bulk metal in our DFT code, 2 runs (2 atoms): 12 s each on 8 vCPUs (AMD EPYC).", "r²SCAN+rVV10 relaxation of a clean slab in our DFT code (8 atoms): 199 s on 16 vCPUs (AMD EPYC).", "r²SCAN+rVV10 relaxation of whole layers, with the search for lower states, in our DFT code, 14 runs (9 to 11 atoms): 258 to 779 s each on 8 vCPUs (AMD EPYC).", "r²SCAN+rVV10 relaxation of whole layers from a shifted start, with no symmetry, in our DFT code, 4 runs (9 to 11 atoms): 129 to 211 s each on 8 vCPUs (AMD EPYC).", "PBEsol relaxation of a bulk metal in our DFT code, 2 runs (2 atoms): 8 to 9 s each on 8 vCPUs (AMD EPYC).", "PBEsol relaxation of a clean slab in our DFT code (8 atoms): 15 s on 16 vCPUs (AMD EPYC).", "PBEsol relaxation of whole layers, with the search for lower states, in our DFT code, 6 runs (9 to 11 atoms): 136 to 304 s each on 8 vCPUs (AMD EPYC).", "PBEsol relaxation of whole layers from a shifted start, with no symmetry, in our DFT code, 5 runs (9 to 11 atoms): 126 to 257 s each on 8 vCPUs (AMD EPYC).", "rev-vdW-DF2 relaxation of a bulk metal in our DFT code, 2 runs (2 atoms): 9 s each on 8 vCPUs (AMD EPYC).", "rev-vdW-DF2 relaxation of a clean slab in our DFT code (8 atoms): 16 s on 16 vCPUs (AMD EPYC).", "rev-vdW-DF2 relaxation of whole layers, with the search for lower states, in our DFT code, 6 runs (9 to 11 atoms): 126 to 295 s each on 8 vCPUs (AMD EPYC).", "rev-vdW-DF2 relaxation of whole layers from a shifted start, with no symmetry, in our DFT code, 5 runs (9 to 11 atoms): 109 to 229 s each on 8 vCPUs (AMD EPYC).", "RPBE relaxation of a bulk metal in our DFT code, 2 runs (2 atoms): 8 to 9 s each on 8 vCPUs (AMD EPYC).", "RPBE relaxation of a clean slab in our DFT code (8 atoms): 10 s on 16 vCPUs (AMD EPYC).", "RPBE relaxation of whole layers, with the search for lower states, in our DFT code, 6 runs (9 to 11 atoms): 137 to 254 s each on 8 vCPUs (AMD EPYC).", "RPBE relaxation of whole layers from a shifted start, with no symmetry, in our DFT code, 5 runs (9 to 11 atoms): 94 to 163 s each on 8 vCPUs (AMD EPYC).", "r²SCAN+rVV10 single point of a clean slab, with the search for lower states, in our DFT code (8 atoms): 87 s on 16 vCPUs (AMD EPYC).", "r²SCAN+rVV10 states of a free atom in our DFT code (1 atoms): 40 s on 8 vCPUs (AMD EPYC).", "PBEsol single point of a clean slab, with the search for lower states, in our DFT code (8 atoms): 73 s on 16 vCPUs (AMD EPYC).", "PBEsol states of a free atom in our DFT code (1 atoms): 14 s on 8 vCPUs (AMD EPYC).", "rev-vdW-DF2 single point of a clean slab, with the search for lower states, in our DFT code (8 atoms): 48 s on 16 vCPUs (AMD EPYC).", "rev-vdW-DF2 states of a free atom in our DFT code (1 atoms): 24 s on 8 vCPUs (AMD EPYC).", "RPBE single point of a clean slab, with the search for lower states, in our DFT code (8 atoms): 84 s on 16 vCPUs (AMD EPYC).", "RPBE states of a free atom in our DFT code (1 atoms): 16 s on 8 vCPUs (AMD EPYC)."]}